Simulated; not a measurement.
{"formula": "La20Cr8C12Te7", "space_group": "Fm-3m", "property": "magnetic ground state among collinear orders", "method": {"name": "r²SCAN", "program": "dft", "known_error": "On metals of V to Ni other than oxides and halides in our tests, it told rightly whether a magnet has a net moment or is an antiferromagnet in 82 of 96, made strong magnets' net moments 14% too large on average, and gave moments to 13 of 22 that have no magnetic order. Its competing phases and elements may have used any of our builds. Put on one zero, their energies agreed within 0.13 meV per atom in nine of ten, but about one magnetic run in fifty ended in another state."}, "notes": ["The moments are spins alone, and a site's is that within a sphere whose radius is about 0.4 of its atom's shortest bond.", "Plain r²SCAN's moments in the antiferromagnetic metals that we tested were about right where the measured ones are large, but 1 to 2 μB too high where those are about 2 μB or less. Plain r²SCAN also gives moments, small or large, to many metals that have no magnetic order."], "caution": "Some of these results are doubtful; see the notes after them.", "values": {"magnetic_order": "antiferromagnetic", "kind_of_order_is_decided_in_this_method": true, "net_moment_μB_per_formula_unit": 0.0, "site_moments_μB": {"Cr": [0.99, -0.99], "C": [0.09, -0.09]}, "with_spin_orbit": {"sizes_of_spin_moments_μB": {"Cr": 0.99}}, "without_it_on_the_same_k_points": {"sizes_of_spin_moments_μB": {"Cr": 0.99}}, "list_of_orders": [{"order": "the ground state's order (spins opposed in none of the Cr–Cr pairs at 2.56 Å and all at 6.47 Å)", "energy_meV_per_magnetic_atom": -29}, {"order": "spins opposed in none of the Cr–Cr pairs at 2.56 Å and 2/3 at 6.47 Å", "energy_meV_per_magnetic_atom": -20}, {"order": "spins opposed in none of the Cr–Cr pairs at 2.56 Å and 1/3 at 6.47 Å (1.2 μB on Cr)", "energy_meV_per_magnetic_atom": -13.8}, {"order": "parallel spins (1.2 μB on Cr)", "energy_meV_per_magnetic_atom": 0}]}, "structure": {"cell": {"a": 16.494}, "sites": [["La", "32f", 0.3654, 0.3654, 0.3654], ["La", "48h", 0, 0.1716, 0.1716], ["Cr", "32f", 0.1963, 0.1963, 0.1963], ["C", "48g", 0.1049, 0.25, 0.25], ["Te", "4a", 0, 0, 0], ["Te", "24e", 0.2851, 0, 0]], "relaxed_in": "r²SCAN", "starting_structure": "a guess, made by putting other elements into another crystal's structure, and relaxing or resizing it with learned potentials"}, "ground_state": {"method": "r²SCAN", "program": "dft", "energy_above_hull_meV_per_atom": 0}, "notes_on_the_results": {"notes": ["The values with spin–orbit coupling rest on a further run, with no atom moved and the spins started along c. All the others leave it out. A first run with the coupling lost most or all of the spin moments, or their order, so the values with it are from a repeat, which started from larger moments and ended lower in energy.", "By their coarse meshes of k-points, the list's energies can be several meV off.", "Spins are parallel out to 2.51 Å, and opposed in all of the Cr–Cr pairs at 6.48 Å and in all at 6.94 Å. The spins form (111) layers 1.7 to 3.7 Å apart, two up and two down.", "This is the lowest state found from 26 collinear starts. The list's distances and energies, per Cr, are from rougher runs with fewer k-points, on the structure relaxed from parallel spins. With the two compared states relaxed and with the full k-points, this state lies 38 meV per Cr below parallel spins. The list leaves out further states, from +1.3 up."]}}